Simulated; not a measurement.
{"material": "Pm-3m TbZn(110) on Pnma SrY₂O₄(001)", "family": "metals on semiconductors and insulators", "design": {"substrate": "SrY2O4", "film": "TbZn", "fit": 1}, "method": "One abrupt interface between two stoichiometric slabs in vacuum, at 0 K, with the film strained to the substrate. Indices are on the axes of each space group's standard setting. Each crystal was relaxed beforehand in r²SCAN+rVV10 in VASP. The learned potential PET-MAD ranked its faces and endings, and with D3 chose the arrangement, and but for magnetic metals and some other magnets set the film's thinning and inner displacements and each slab's far face, which DFT holds as they are. r²SCAN+rVV10 in our DFT code (PAW, 480 eV, dipole correction) relaxed up to 6 Å on each side of the interface, and the same atoms of each slab alone, for up to three pairs of endings. The values are those of the pair with the highest work of separation less the cost of its two cuts, which is the potential's less what the bare slabs gain in DFT. Band edges are those of the unstrained bulk crystals in HSE06, plus any spin–orbit shift from r²SCAN in VASP, lined up by the atoms' potentials in each slab's middle, and followed to the interface along any field there.", "check_against_measurements": {"summary": "The barriers were compared with published measurements on 249 pairs, whatever face was measured and with a pair's two barriers related by its measured gap, and were 0.45 eV off for electrons and 0.53 for holes (root mean square), with the largest misses on wide gaps. Their differences between two substrates under one metal beat predicting none, though for electrons only narrowly without the gaps of over 5 eV, but those between two metals on one substrate didn't: they were 0.44 eV off against 0.38, though 70% of those measured at 0.2 eV or more had the right sign. The works were compared with those of 62 pairs, mostly from liquid drops on ceramics or glass and then raised by 28% (the median by which the solid metals' calculated surface energies exceed their liquids' measured surface tensions), and were 0.76 J/m² too high on average, most of all on nitrides, SiC and diamond, and their differences were worse than predicting none (1.04 against 0.54 J/m²). The dipole is unchecked. Where two metals' barriers were calculated to differ by 0.65 eV or more, the measured difference was typically a third of that, so a ranking of metals is the calculation's, and may not hold in real contacts. The 25 electron barriers that were calculated at 0.6 eV or less, with 1.5 eV or more for holes, were 0.5 eV too low on average. About a fifth of the library was added after this comparison: most of its magnets, ordered alloys and semimetals, every crystal of over 24 atoms, and those with Pr, Nd or a noble gas. Eleven electron barriers with those metals, seven of them Cr's, were then 0.77 eV off, or 0.43 without Cr on BN, which was 2.2 eV too low. Three more were stopped unfinished.", "properties": {"electron barrier": {"bar": "missed, with an error in a change of substrate of 0.63 eV, against a bar of 0.40 and 1.31 for predicting no change", "least_change_taken_as_resolved": "0.65 eV"}, "hole barrier": {"bar": "missed, with an error in a change of substrate of 0.80 eV, against a bar of 0.40 and 1.71 for predicting no change", "least_change_taken_as_resolved": "0.8 eV"}}, "failed": {"a barrier's change between two metals on one substrate": "an error of 0.44 eV, against a bar of 0.40 and 0.38 for predicting no change", "work of separation": "an error in a change of 1.04 J/m², against a bar of 0.45 and 0.54 for predicting no change"}}, "known_limit": "Against measurements of liquid metals on crystals with a gap, this method's works of separation did worse than predicting no change. They are those of ideal, clean faces, and can be many times the measured ones, above all on diamond, SiC and nitrides. Where our DFT code holds a lanthanide's 4f shell in the core, it uses pslibrary's PAW files with an added f projector. That projector was set by agreement with VASP, so a repeat in VASP isn't wholly independent.", "warnings": ["The 4f electrons of Tb are held in the core, as for a trivalent atom, by pslibrary's PAW files with an added f projector that was set by agreement with VASP.", "Only those faces of SrY₂O₄ that have small cells were tried, so it may have one of lower energy.", "Nothing tests how far the two crystals would react in time, or whether this interface could be grown. Other faces, endings or oxygen contents can give very different values."], "caution": "Some of these results are doubtful; see the notes after them.", "substrate": {"formula": "SrY2O4", "space_group": "Pnma", "lattice_lengths_A": [10.03, 3.404, 11.889], "face": "(001)", "cells_in_the_ending": 1, "outer_planes_before_relaxing": "O, O at 0.5 Å, Sr at 0.8 Å, Y₂ at 1.3 Å", "on_the_relaxed_bare_face": "each element's outermost atom lies at a depth of 0.0 Å for O, 0.8 Å for Sr and 0.9 Å for Y", "hse06_gap_eV": 5.3, "r2scan_rvv10_gap_without_spin_orbit_coupling_eV": 4.25, "spin_orbit_coupling_included": true, "bare_ionisation_energy_eV": 6.36, "bare_electron_affinity_eV": 1.06}, "film": {"formula": "TbZn", "space_group": "Pm-3m", "lattice_lengths_A": [3.546, 3.546, 3.546], "face": "(110)", "cells_in_the_ending": 1, "outer_planes_before_relaxing": "TbZn, TbZn at 2.5 Å", "on_the_relaxed_bare_face": "each element's outermost atom lies at a depth of 0.0 Å for Zn and 0.0 Å for Tb", "note": "The lattice lengths are the unstrained crystal's, and the bare levels the strained film's.", "bare_work_function_eV": 3.82}, "fit": "2 cells of TbZn(110) on 1 of SrY₂O₄(001), with [001] along [010], in 34.1 Å² and 76 atoms; the film is strained by +0.0% and −4.0% in the plane and +1.8% along its normal", "values": {"electron_barrier_eV": 0.31, "hole_barrier_eV": 4.99, "work_of_separation_J_per_m2": 1.56, "shortest_distance_across_A": 2.4, "interface_dipole_eV": 2.45}, "standard_errors": {"electron_barrier_eV": 0.08, "hole_barrier_eV": 0.08, "interface_dipole_eV": 0.08}, "definitions": {"electron_barrier_eV": "The substrate's conduction edge less the Fermi level.", "hole_barrier_eV": "The Fermi level less the substrate's valence edge.", "work_of_separation_J_per_m2": "The energy to part the interface into two relaxed slabs, with the film still strained.", "shortest_distance_across_A": "The shortest distance between an atom of the substrate and one of the film.", "interface_dipole_eV": "How far joining raises the film's levels against the substrate's, from where a common vacuum level puts them.", "standard_errors": "Rough allowances for tied endings, a field in a slab, charge in r²SCAN's bands or a semimetal's gap on the k-mesh. They aren't statistical, and leave out the method's own error."}, "search": ["the learned potential PET-MAD, with D3's dispersion, relaxed 32 placings, and has a work of separation of 1.73 J/m² for this one", "SrY₂O₄ ends, before relaxing and in one cell of its face, in O, O at 0.5 Å, Sr at 0.8 Å, Y₂ at 1.3 Å", "TbZn ends, before relaxing and in one cell of its face, in TbZn, TbZn at 2.5 Å", "the potential has no spin, and was given Y in place of Tb"], "other_endings": [], "bonding": "shortest distance across 2.40 Å (Tb–O, the film's atom first); contacts within 1.17 times their covalent radii and 0.7 Å of both atoms' shortest: Tb–O 8.8 per nm² at 2.40–2.49 Å, Zn–Sr 2.9 per nm² at 3.12 Å", "structure": {"cell_A": [[3.404, 0.0, 0.0], [0.0, 10.03, 0.0], [0.0, 0.0, 48.0]], "symbols": "O O Sr Y Y O O O O Y Y Sr O O O O Sr Y Y O O O O Y Y Sr O O O O Sr Y Y O O O O Y Y Sr O O O O Sr Y Y O O O O Y Y Sr O O Tb Zn Tb Zn Tb Zn Tb Zn Tb Zn Tb Zn Tb Zn Tb Zn Tb Zn Tb Zn", "substrate_atoms": 56, "positions_from_the_learned_potential_A": [[0.85, 9.71, 6.61], [2.55, 2.81, 7.2], [0.85, 7.52, 7.36], [0.85, 3.99, 7.75], [2.55, 0.62, 7.54], [2.55, 5.67, 7.84], [2.55, 8.54, 8.87], [0.85, 1.19, 9.23], [0.85, 4.26, 9.89], [0.85, 9.24, 10.3], [2.55, 5.8, 10.29], [2.55, 2.4, 10.68], [0.85, 7.08, 11.09], [2.55, 9.88, 11.54], [2.55, 4.87, 12.33], [0.85, 2.12, 12.82], [2.55, 7.5, 13.12], [2.55, 0.78, 13.58], [0.85, 4.24, 13.59], [0.85, 9.28, 13.98], [0.85, 6.28, 14.67], [2.55, 3.75, 15.14], [2.55, 0.75, 15.83], [2.55, 5.79, 16.22], [0.85, 9.25, 16.24], [0.85, 2.53, 16.69], [2.55, 7.91, 16.99], [0.85, 5.16, 17.48], [0.85, 0.15, 18.28], [2.55, 2.89, 18.76], [0.85, 7.55, 19.07], [0.85, 4.24, 19.52], [2.55, 0.77, 19.54], [2.55, 5.77, 19.93], [2.55, 8.76, 20.62], [0.85, 1.27, 21.08], [0.85, 4.26, 21.77], [0.85, 9.26, 22.17], [2.55, 5.79, 22.18], [2.55, 2.48, 22.63], [0.85, 7.14, 22.94], [2.55, 9.88, 23.42], [2.55, 4.97, 24.34], [0.85, 2.15, 24.79], [2.55, 7.46, 25.0], [2.56, 0.74, 25.4], [0.85, 4.28, 25.56], [0.85, 9.18, 25.75], [0.85, 6.29, 26.92], [2.55, 3.76, 27.09], [2.56, 0.57, 27.64], [2.55, 5.72, 28.39], [0.85, 9.02, 27.95], [0.85, 2.34, 28.33], [2.56, 7.95, 28.86], [0.85, 4.51, 29.63], [2.56, 3.76, 41.39], [0.86, 1.25, 41.35], [2.57, 1.25, 38.84], [0.87, 3.77, 38.9], [2.57, 3.76, 36.31], [0.86, 1.25, 36.31], [2.57, 1.28, 33.76], [0.86, 3.82, 33.72], [2.56, 3.79, 31.22], [0.86, 1.08, 31.24], [2.56, 8.77, 41.39], [0.86, 6.26, 41.35], [2.57, 6.27, 38.84], [0.87, 8.78, 38.9], [2.57, 8.78, 36.31], [0.86, 6.27, 36.31], [2.56, 6.3, 33.82], [0.87, 8.83, 33.67], [2.56, 8.65, 31.07], [0.86, 6.24, 31.5]], "relaxed_positions_A": [[0.85, 9.71, 6.61], [2.55, 2.81, 7.2], [0.85, 7.52, 7.36], [0.85, 3.99, 7.75], [2.55, 0.62, 7.54], [2.55, 5.67, 7.84], [2.55, 8.54, 8.87], [0.85, 1.19, 9.23], [0.85, 4.26, 9.89], [0.85, 9.24, 10.3], [2.55, 5.8, 10.29], [2.55, 2.4, 10.68], [0.85, 7.08, 11.09], [2.55, 9.88, 11.54], [2.55, 4.87, 12.33], [0.85, 2.12, 12.82], [2.55, 7.5, 13.12], [2.55, 0.78, 13.58], [0.85, 4.24, 13.59], [0.85, 9.28, 13.98], [0.85, 6.28, 14.67], [2.55, 3.75, 15.14], [2.55, 0.75, 15.83], [2.55, 5.79, 16.22], [0.85, 9.25, 16.24], [0.85, 2.53, 16.69], [2.55, 7.91, 16.99], [0.85, 5.16, 17.48], [0.85, 0.15, 18.28], [2.55, 2.89, 18.76], [0.85, 7.55, 19.07], [0.85, 4.24, 19.52], [2.55, 0.77, 19.54], [2.55, 5.77, 19.93], [2.55, 8.76, 20.62], [0.85, 1.27, 21.08], [0.85, 4.26, 21.77], [0.85, 9.26, 22.17], [2.55, 5.79, 22.18], [2.55, 2.48, 22.63], [0.85, 7.14, 22.94], [2.55, 9.88, 23.42], [2.55, 4.93, 24.29], [0.85, 2.13, 24.75], [2.55, 7.43, 25.05], [2.55, 0.74, 25.42], [0.85, 4.26, 25.57], [0.85, 9.18, 25.76], [0.85, 6.26, 26.82], [2.55, 3.74, 27.06], [2.56, 0.6, 27.62], [2.56, 5.69, 28.38], [0.85, 9.04, 27.97], [0.85, 2.33, 28.37], [2.56, 7.93, 28.8], [0.85, 4.54, 29.56], [2.56, 3.81, 41.39], [0.85, 1.3, 41.34], [2.56, 1.3, 38.84], [0.86, 3.82, 38.89], [2.56, 3.81, 36.3], [0.86, 1.31, 36.3], [2.56, 1.36, 33.79], [0.86, 3.88, 33.72], [2.56, 3.84, 31.24], [0.86, 1.11, 31.25], [2.56, 8.82, 41.39], [0.85, 6.32, 41.34], [2.56, 6.32, 38.84], [0.86, 8.83, 38.89], [2.56, 8.83, 36.3], [0.86, 6.32, 36.3], [2.56, 6.35, 33.82], [0.86, 8.89, 33.66], [2.56, 8.72, 31.07], [0.86, 6.28, 31.51]], "largest_force_eV_per_A": 0.021}, "notes_on_the_results": {"warnings": ["The slab of SrY₂O₄ carries a field, by which its levels are put 0.51 eV lower at the interface than in its middle. The values are less sure for that."]}, "run_times": ["structure search with the learned potential PET-MAD and D3 (76 atoms): 142 s on 16 vCPUs (Intel Xeon).", "r²SCAN+rVV10 potentials and edges of a bulk crystal in our DFT code (28 atoms): 9 s on 16 vCPUs (AMD EPYC).", "HSE06 band edges of a bulk crystal in our DFT code (28 atoms): 7 s on 60 vCPUs (AMD EPYC).", "r²SCAN+rVV10 relaxation of a slab in our DFT code, 3 runs (20 to 76 atoms): 28 to 189 s each on 16 vCPUs (AMD EPYC).", "r²SCAN+rVV10 single point of a slab in our DFT code, 3 runs (20 to 76 atoms): 48 to 217 s each on 16 vCPUs (AMD EPYC, Intel Xeon)."]}